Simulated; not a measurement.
{"formula": "Ce2O(PO4)2", "space_group": "Cmce", "property": "effective masses", "method": {"name": "r²SCAN without spin–orbit coupling or phonons, as the bare bands' conductivity masses, averaged over each edge's carriers at 300 K", "program": "The DFT code and BoltzTraP2 26.3.1"}, "notes": ["A carrier's mass is the harmonic mean over directions.", "The distance to the next band is the least at one k-point, among the states within 0.1 eV of the edge.", "A density-of-states mass gives the effective density of states at 300 K, and can lie under the conductivity mass where a band isn't parabolic.", "Values are capped at 50 mₑ. A heavier mass is only rough, and the interpolation's noise can make it far too light.", "Coordinates of k are in the reciprocal axes of the conventional cell.", "The remaining notes are on the crystal's structure and ground state.", "The gap in r²SCAN is typically 20 to 30% too narrow, by our tests."], "caution": "Some of these results are doubtful; see the notes after them.", "values": {"electron_mass_mₑ": "over 50", "electron_masses_by_direction_mₑ": {"along a": 27, "along c": "over 50", "along b": "over 50"}, "electron_density_of_states_mass_mₑ": 30, "effective_density_of_conduction_states_at_300_K_per_cm3": 4.1e+21, "conduction_bottom_at": "Γ", "distance_to_the_next_conduction_band_eV": 0.0, "hole_mass_mₑ": 5.3, "hole_masses_by_direction_mₑ": {"along b": 2.9, "along a": 7.5, "along c": 12}, "hole_density_of_states_mass_mₑ": 12, "effective_density_of_valence_states_at_300_K_per_cm3": 1.1e+21, "valence_top_at": "near k = (0.27, 0, 0.36)", "distance_to_the_next_valence_band_eV": 0.0}, "structure": {"cell": {"a": 7.092, "b": 9.053, "c": 12.637}, "sites": [["Ce", "8f", 0, 0.2069, 0.0698], ["P", "8f", 0, 0.1078, 0.3576], ["O", "4a", 0, 0, 0], ["O", "8f", 0, 0.0587, 0.6237], ["O", "8f", 0, 0.1404, 0.2399], ["O", "16g", 0.1695, 0.1816, 0.4148]], "relaxed_in": "r²SCAN", "starting_structure": "a guess, made by putting other elements into another crystal's structure, and relaxing or resizing it with learned potentials"}, "ground_state": {"method": "r²SCAN", "program": "dft", "energy_above_hull_meV_per_atom": 0, "magnetic_order": "none"}, "notes_on_the_results": {"notes": ["Electrons, whose edge lies at Γ: 27.1 mₑ along a, 58 along c and 1200 along b, with a harmonic mean of 55. Their density-of-states mass, with all bands and valleys, is 29.9 mₑ. At the edge's own wavevector, the next band lies 0.05 eV higher. Among the states within 0.1 eV of the edge, that vertical distance falls to zero.", "The valence band comes within 0.02 eV of its top at Γ too.", "The gap of these bands, 2.01 eV, is well under HSE06's with spin–orbit coupling, 3.44, so their edges may be other states than the real ones, or have other shapes.", "The conduction band may be cerium's 4f, which r²SCAN misplaces."], "on_the_method": {"known_error": "We have no test on bands as narrow as its electrons' and holes', whose masses depend strongly on the functional, and whose real carriers often hop as small polarons."}}, "run_times": {"this_property": ["r²SCAN single point with band energies, 5 runs (26 atoms, 24 k-points): from 10 s (bands at 32 k-points) to 39 s (bands at 320 k-points) on 16 vCPUs (AMD EPYC), summing to 2.4 min.", "r²SCAN single point with band energies (26 atoms, 24 k-points, bands at 1 k-point): 16 s on 4 vCPUs (Intel Xeon).", "BoltzTraP2, band interpolation and Boltzmann transport (26 atoms, 31 bands, 392 irreducible k-points): 10 s on 4 vCPUs (AMD EPYC).", "Together these used 41 vCPU-minutes."]}}